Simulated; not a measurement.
{"material": "I4₁/amd YSi₂(001) on Fd-3m La₂Sn₂O₇(100)", "family": "metals on semiconductors and insulators", "design": {"substrate": "La2Sn2O7", "film": "YSi2", "fit": 1}, "method": "One abrupt interface between two stoichiometric slabs in vacuum, at 0 K, with the film strained to the substrate. Indices are on the axes of each space group's standard setting. Each crystal was relaxed beforehand in r²SCAN+rVV10 in VASP. The learned potential PET-MAD ranked its faces and endings, and with D3 chose the arrangement, and but for magnetic metals and some other magnets set the film's thinning and inner displacements and each slab's far face, which DFT holds as they are. r²SCAN+rVV10 in our DFT code (PAW, 480 eV, dipole correction) relaxed up to 6 Å on each side of the interface, and the same atoms of each slab alone, for up to three pairs of endings. The values are those of the pair whose joined cell has the lowest energy in that DFT, once their unlike far faces are allowed for. The joined cells have the same atoms, and what one far face costs more than another is taken from single points of the same method, on slabs as wide as one repeat of the ending, which have those far faces, as the potential relaxed them, under the same top. Band edges are those of the unstrained bulk crystals in HSE06, plus any spin–orbit shift, lined up by the atoms' potentials in each slab's middle, and followed to the interface along any field there. The spin–orbit shifts of La₂Sn₂O₇ are from r²SCAN in VASP.", "check_against_measurements": {"summary": "The barriers were compared with published measurements on 249 pairs, whatever face was measured and with a pair's two barriers related by its measured gap, and were 0.45 eV off for electrons and 0.53 for holes (root mean square), with the largest misses on wide gaps. Their differences between two substrates under one metal beat predicting none, though for electrons only narrowly without the gaps of over 5 eV, but those between two metals on one substrate didn't: they were 0.44 eV off against 0.38, though 70% of those measured at 0.2 eV or more had the right sign. The works were compared with those of 62 pairs, mostly from liquid drops on ceramics or glass and then raised by 28% (the median by which the solid metals' calculated surface energies exceed their liquids' measured surface tensions), and were 0.76 J/m² too high on average, most of all on nitrides, SiC and diamond, and their differences were worse than predicting none (1.04 against 0.54 J/m²). The dipole is unchecked. Where two metals' barriers were calculated to differ by 0.65 eV or more, the measured difference was typically a third of that, so a ranking of metals is the calculation's, and may not hold in real contacts. The 25 electron barriers that were calculated at 0.6 eV or less, with 1.5 eV or more for holes, were 0.5 eV too low on average. About a fifth of the library was added after this comparison: most of its magnets, ordered alloys and semimetals, every crystal of over 24 atoms, and those with Pr, Nd or a noble gas. Eleven electron barriers with those metals, seven of them Cr's, were then 0.77 eV off, or 0.43 without Cr on BN, which was 2.2 eV too low. Three more were stopped unfinished.", "properties": {"electron barrier": {"bar": "missed, with an error in a change of substrate of 0.63 eV, against a bar of 0.40 and 1.31 for predicting no change", "least_change_taken_as_resolved": "0.65 eV"}, "hole barrier": {"bar": "missed, with an error in a change of substrate of 0.80 eV, against a bar of 0.40 and 1.71 for predicting no change", "least_change_taken_as_resolved": "0.8 eV"}}, "failed": {"a barrier's change between two metals on one substrate": "an error of 0.44 eV, against a bar of 0.40 and 0.38 for predicting no change", "work of separation": "an error in a change of 1.04 J/m², against a bar of 0.45 and 0.54 for predicting no change"}}, "known_limit": "Against measurements of liquid metals on crystals with a gap, this method's works of separation did worse than predicting no change. They are those of ideal, clean faces, and can be many times the measured ones, above all on diamond, SiC and nitrides. Our DFT code often warns that a k-mesh, which is shifted off Γ, lacks the crystal's symmetry. For 107 bulk crystals with that warning, the HSE06 gaps were within 0.1 eV of VASP's. Its effect on the slabs is untested.", "warnings": ["Nothing tests how far the two crystals would react in time, or whether this interface could be grown. Other faces, endings or oxygen contents can give very different values."], "caution": "Some of these results are doubtful; see the notes after them.", "substrate": {"formula": "La2Sn2O7", "space_group": "Fd-3m", "lattice_lengths_A": [10.705, 10.705, 10.705], "face": "(100)", "cells_in_the_ending": 1, "outer_planes_before_relaxing": "O₂, LaSn at 1.3 Å, O at 2.2 Å, O₃ at 2.7 Å (the cut goes through a plane of O₅, and leaves it partly filled, with O₂)", "on_the_relaxed_bare_face": "each element's outermost atom lies at a depth of 0.0 Å for O, 0.9 Å for La and 1.0 Å for Sn", "hse06_gap_eV": 4.44, "r2scan_rvv10_gap_without_spin_orbit_coupling_eV": 3.54, "spin_orbit_coupling_included": true, "bare_ionisation_energy_eV": 8.77, "bare_electron_affinity_eV": 4.33}, "film": {"formula": "YSi2", "space_group": "I4_1/amd", "lattice_lengths_A": [3.953, 3.953, 14.593], "face": "(001)", "cells_in_the_ending": 1, "outer_planes_before_relaxing": "Si, Y at 1.2 Å, Si at 2.4 Å", "on_the_relaxed_bare_face": "each element's outermost atom lies at a depth of 0.0 Å for Si and 1.1 Å for Y", "note": "The lattice lengths are the unstrained crystal's, and the bare levels the strained film's.", "bare_work_function_eV": 4.6}, "fit": "4 cells of YSi₂(001) on 1 of La₂Sn₂O₇(100), with [010] along [011], in 57.3 Å² and 125 atoms; the film is strained by −4.2% and −4.2% in the plane and +5.5% along its normal", "values": {"electron_barrier_eV": 0.72, "hole_barrier_eV": 3.72, "work_of_separation_J_per_m2": 1.6, "shortest_distance_across_A": 1.65, "interface_dipole_eV": -0.45}, "standard_errors": {}, "definitions": {"electron_barrier_eV": "The substrate's conduction edge less the Fermi level.", "hole_barrier_eV": "The Fermi level less the substrate's valence edge.", "work_of_separation_J_per_m2": "The energy to part the interface into two relaxed slabs, with the film still strained.", "shortest_distance_across_A": "The shortest distance between an atom of the substrate and one of the film.", "interface_dipole_eV": "How far joining raises the film's levels against the substrate's, from where a common vacuum level puts them."}, "search": ["the learned potential PET-MAD, with D3's dispersion, relaxed 48 placings of 3 pairs of endings, and has a work of separation of 1.66 J/m² for this one", "La₂Sn₂O₇ ends, before relaxing and in one cell of its face, in O₂, LaSn at 1.3 Å, O at 2.2 Å, O₃ at 2.7 Å (the cut goes through a plane of O₅, and leaves it partly filled, with O₂)", "YSi₂ ends, before relaxing and in one cell of its face, in Si, Y at 1.2 Å, Si at 2.4 Å"], "other_endings": null, "bonding": "shortest distance across 1.65 Å (Si–O, the film's atom first); contacts within 1.17 times their covalent radii and 0.7 Å of both atoms' shortest: Si–O 3.5 per nm² at 1.65–1.68 Å, Si–La 1.7 per nm² at 3.51 Å", "structure": {"cell_A": [[7.569, 0.0, 0.0], [0.0, 7.569, 0.0], [0.0, 0.0, 50.4]], "symbols": "O O La Sn O O O O O La La Sn Sn O O O O O O O La La Sn Sn O O O O O O O La La Sn Sn O O O O O O O La La Sn Sn O O O O O O O La La Sn Sn O O O O O O O La La Sn Sn O O O O O La Sn O O Si Y Si Si Y Si Si Y Si Si Y Si Si Y Si Si Y Si Si Y Si Si Y Si Si Y Si Si Y Si Si Y Si Si Y Si Si Y Si Si Y Si Si Y Si Si Y Si", "substrate_atoms": 77, "positions_from_the_learned_potential_A": [[5.46, 5.88, 7.33], [2.1, 5.89, 7.34], [7.56, 5.44, 8.18], [3.78, 5.92, 8.35], [3.78, 0.03, 9.53], [7.57, 7.16, 9.68], [2.34, 5.16, 9.82], [5.23, 5.17, 9.82], [0.0, 3.72, 10.27], [5.69, 7.43, 10.91], [1.87, 7.43, 10.9], [1.82, 3.87, 11.21], [5.74, 3.87, 11.21], [3.78, 3.66, 11.94], [3.78, 7.54, 12.41], [6.01, 5.38, 12.49], [1.55, 2.18, 12.3], [6.02, 2.19, 12.3], [1.56, 5.38, 12.5], [7.57, 0.01, 12.93], [3.78, 1.85, 13.71], [3.78, 5.71, 13.77], [7.57, 5.73, 13.8], [7.57, 1.87, 13.73], [0.0, 3.78, 14.61], [3.78, 3.78, 15.09], [1.55, 6.02, 15.09], [6.02, 1.55, 15.09], [1.55, 1.55, 15.09], [6.02, 6.02, 15.09], [3.78, 0.0, 15.57], [1.89, 3.78, 16.43], [5.68, 3.78, 16.43], [5.68, 0.0, 16.43], [1.89, 0.0, 16.43], [0.0, 7.57, 17.29], [7.57, 3.78, 17.76], [2.23, 1.55, 17.76], [5.34, 6.02, 17.76], [2.23, 6.02, 17.76], [5.34, 1.55, 17.76], [3.78, 3.78, 18.24], [0.0, 5.68, 19.1], [0.0, 1.89, 19.1], [3.78, 1.89, 19.1], [3.78, 5.68, 19.1], [3.78, 0.0, 19.96], [0.0, 7.57, 20.44], [5.34, 2.23, 20.44], [2.23, 5.34, 20.44], [5.34, 5.34, 20.44], [2.23, 2.23, 20.44], [0.0, 3.78, 20.92], [5.62, 0.0, 21.7], [1.93, 0.0, 21.76], [1.92, 3.78, 21.76], [5.64, 3.78, 21.72], [3.78, 3.78, 22.6], [3.81, 0.01, 23.09], [5.96, 5.34, 23.08], [1.62, 2.22, 23.21], [5.96, 2.23, 23.09], [1.62, 5.35, 23.21], [0.09, 7.57, 23.68], [3.86, 1.93, 24.54], [3.87, 5.65, 24.53], [7.51, 5.61, 24.31], [7.51, 1.95, 24.31], [0.17, 3.77, 25.2], [4.22, 3.8, 25.79], [6.25, 1.57, 25.87], [6.25, 5.98, 25.84], [3.88, 0.01, 25.91], [6.11, 3.77, 27.09], [5.56, 7.56, 27.08], [4.97, 5.09, 28.94], [4.74, 2.36, 28.53], [5.65, 1.49, 43.07], [7.54, 3.38, 41.91], [5.65, 1.49, 40.75], [5.65, 3.38, 39.41], [7.55, 1.49, 38.2], [5.65, 3.39, 37.02], [7.54, 3.38, 35.65], [5.66, 1.49, 34.56], [7.44, 3.4, 33.22], [7.34, 1.46, 31.88], [5.6, 3.43, 30.5], [3.36, 5.17, 29.5], [5.65, 5.27, 43.07], [7.54, 7.17, 41.91], [5.65, 5.27, 40.75], [5.65, 7.17, 39.41], [7.55, 5.28, 38.2], [5.65, 7.17, 37.02], [7.54, 7.17, 35.65], [5.65, 5.28, 34.55], [7.46, 7.15, 33.22], [7.44, 5.3, 31.81], [5.63, 7.02, 30.19], [3.56, 1.57, 29.37], [1.86, 1.49, 43.07], [3.76, 3.38, 41.91], [1.87, 1.49, 40.75], [1.87, 3.38, 39.41], [3.76, 1.49, 38.2], [1.87, 3.39, 37.02], [3.76, 3.38, 35.65], [1.86, 1.49, 34.41], [3.86, 3.36, 33.25], [3.96, 1.47, 31.84], [1.85, 3.3, 31.04], [0.35, 5.24, 29.53], [1.86, 5.27, 43.07], [3.76, 7.17, 41.91], [1.87, 5.27, 40.75], [1.87, 7.17, 39.41], [3.76, 5.28, 38.2], [1.87, 7.17, 37.02], [3.76, 7.17, 35.65], [1.87, 5.28, 34.39], [3.86, 7.19, 33.25], [3.81, 5.28, 31.92], [1.91, 7.26, 30.86], [0.07, 1.5, 29.59]], "relaxed_positions_A": [[5.46, 5.88, 7.33], [2.1, 5.89, 7.34], [7.56, 5.44, 8.18], [3.78, 5.92, 8.35], [3.78, 0.03, 9.53], [7.57, 7.16, 9.68], [2.34, 5.16, 9.82], [5.23, 5.17, 9.82], [0.0, 3.72, 10.27], [5.69, 7.43, 10.91], [1.87, 7.43, 10.9], [1.82, 3.87, 11.21], [5.74, 3.87, 11.21], [3.78, 3.66, 11.94], [3.78, 7.54, 12.41], [6.01, 5.38, 12.49], [1.55, 2.18, 12.3], [6.02, 2.19, 12.3], [1.56, 5.38, 12.5], [7.57, 0.01, 12.93], [3.78, 1.85, 13.71], [3.78, 5.71, 13.77], [7.57, 5.73, 13.8], [7.57, 1.87, 13.73], [0.0, 3.78, 14.61], [3.78, 3.78, 15.09], [1.55, 6.02, 15.09], [6.02, 1.55, 15.09], [1.55, 1.55, 15.09], [6.02, 6.02, 15.09], [3.78, 0.0, 15.57], [1.89, 3.78, 16.43], [5.68, 3.78, 16.43], [5.68, 0.0, 16.43], [1.89, 0.0, 16.43], [0.0, 7.57, 17.29], [7.57, 3.78, 17.76], [2.23, 1.55, 17.76], [5.34, 6.02, 17.76], [2.23, 6.02, 17.76], [5.34, 1.55, 17.76], [3.78, 3.78, 18.24], [0.0, 5.68, 19.1], [0.0, 1.89, 19.1], [3.78, 1.89, 19.1], [3.78, 5.68, 19.1], [3.78, 0.0, 19.96], [0.0, 7.57, 20.44], [5.34, 2.23, 20.44], [2.23, 5.34, 20.44], [5.34, 5.34, 20.44], [2.23, 2.23, 20.44], [0.0, 3.78, 20.92], [5.64, 0.0, 21.76], [1.92, 0.0, 21.79], [1.91, 3.79, 21.78], [5.65, 3.78, 21.75], [3.79, 3.79, 22.6], [3.8, 0.01, 23.1], [5.97, 5.33, 23.09], [1.6, 2.21, 23.16], [5.98, 2.24, 23.11], [1.59, 5.36, 23.17], [0.0, 7.57, 23.59], [3.82, 1.94, 24.55], [3.82, 5.66, 24.55], [7.51, 5.64, 24.37], [7.52, 1.92, 24.38], [0.14, 3.78, 25.22], [4.16, 3.8, 25.81], [6.12, 1.59, 25.88], [6.09, 5.99, 25.84], [3.76, 0.02, 25.94], [6.03, 3.79, 27.06], [5.46, 7.58, 27.08], [4.78, 5.09, 28.92], [4.73, 2.31, 28.6], [5.71, 1.46, 43.23], [7.6, 3.35, 42.07], [5.71, 1.46, 40.9], [5.71, 3.35, 39.56], [7.6, 1.46, 38.35], [5.71, 3.36, 37.18], [7.6, 3.35, 35.81], [5.72, 1.46, 34.66], [7.47, 3.44, 33.26], [7.33, 1.43, 31.95], [5.62, 3.4, 30.5], [3.24, 5.04, 29.59], [5.71, 5.24, 43.23], [7.6, 7.14, 42.07], [5.71, 5.24, 40.9], [5.71, 7.14, 39.56], [7.6, 5.25, 38.35], [5.71, 7.14, 37.18], [7.6, 7.14, 35.81], [5.72, 5.24, 34.77], [7.5, 7.03, 33.23], [7.54, 5.28, 31.58], [5.71, 6.96, 30.14], [3.56, 1.55, 29.46], [1.92, 1.46, 43.23], [3.82, 3.35, 42.07], [1.93, 1.46, 40.9], [1.93, 3.35, 39.56], [3.82, 1.46, 38.35], [1.93, 3.36, 37.18], [3.82, 3.35, 35.81], [1.92, 1.47, 34.52], [3.94, 3.35, 33.33], [4.11, 1.44, 31.9], [1.91, 3.25, 31.23], [0.79, 5.23, 29.26], [1.92, 5.24, 43.23], [3.82, 7.14, 42.07], [1.93, 5.24, 40.9], [1.93, 7.14, 39.56], [3.82, 5.25, 38.35], [1.93, 7.14, 37.18], [3.82, 7.14, 35.81], [1.93, 5.25, 34.48], [3.93, 7.16, 33.34], [3.94, 5.27, 31.95], [1.98, 7.26, 31.02], [0.16, 1.49, 29.65]], "largest_force_eV_per_A": 0.071}, "notes_on_the_results": {"warnings": ["Alone, the slab of La₂Sn₂O₇ has states deep in its gap, as a face that isn't fully reconstructed does. Its bare levels, the dipole and the work may therefore be far from a real surface's, and so may the line-up where the crystals hardly bond.", "The crystals have begun to react or mix, and the values include that. These atoms have lost at least half of their shortest bonds to their own crystal, and are bonded to the other: 2 O of La₂Sn₂O₇ (from Sn to Si).", "The comparison with measurements ranked the pairs of endings by their works of separation less the learned potential's costs of cutting their faces, and wasn't repeated with this ranking."], "why_null": "Values of other_endings that aren't known to be sound are left out."}, "run_times": ["structure search with the learned potential PET-MAD and D3 (125 atoms): 607 s on 16 vCPUs (AMD EPYC).", "r²SCAN+rVV10 potentials and edges of a bulk crystal in our DFT code (22 atoms): 7 s on 16 vCPUs (AMD EPYC).", "HSE06 band edges of a bulk crystal in our DFT code (22 atoms): 20 s on 60 vCPUs (AMD EPYC).", "r²SCAN+rVV10 relaxation of a slab in our DFT code, 8 runs (48 to 125 atoms): 45 to 541 s each on 16 vCPUs (AMD EPYC, Intel Xeon).", "r²SCAN+rVV10 single point of a slab in our DFT code, 7 runs (48 to 125 atoms): 34 to 362 s each on 16 vCPUs (AMD EPYC, Intel Xeon).", "r²SCAN+rVV10 single points of two or three slabs that differ in their far faces, for the ranking, in our DFT code, 2 runs (77 atoms): 126 to 185 s each on 16 vCPUs (Intel Xeon).", "HSE06 band edges of La₂Sn₂O₇, at listed points and over the zone, in our DFT code (22 atoms): 28 s on 16 vCPUs (AMD EPYC)."]}